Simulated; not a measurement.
{"subject": "Segregation of C to the Σ3 (112)[1-10] symmetric tilt boundary of Ta (bcc)", "series": ["Guests at the Σ3 (112)[1-10] symmetric tilt boundary of Ta (bcc), in which the guest changes", "C at the grain boundaries of Ta (bcc), in which the boundary changes", "C at the Σ3 (112)[1-10] symmetric tilt boundary of bcc metals, in which the host changes"], "method": "Plane-wave PAW r²SCAN, at a cutoff of 390 eV, with no spin–orbit coupling, zero-point energy or entropy. The periodic cell has 108 sites and one guest for every 0.80 nm² of the boundary, 9.3 Å from its images. Its size is fixed, and its second boundary, whose atoms are held, is 12.2 Å away. The learned potential PET-MAD proposed forms at the boundary from 42 starts. r²SCAN relaxed 7 of those forms, mostly the likeliest to be lowest. The perfect crystal, in a cell of 128 sites, was searched likewise. The starts had the guest both on sites and in holes, and an atom that it replaces goes to the perfect crystal. A guest beside a vacancy wasn't tried, and a large one may lie lower there. Relaxations ran to 0.015 eV/Å, looser than the program's default, on 5 k-points with a Gaussian smearing of 0.25 eV. Each energy is a single point on 30 k-points, at a smearing of 0.15 eV, with a search for lower electronic states, extrapolated to no smearing. In those the program solves a few k-points and interpolates to the rest, which isn't its default, and the search's trials take a coarser mesh. The other cells' meshes are about as dense. The other methods are such single points on r²SCAN's lowest structures, scaled to their own volume of Ta: PBEsol (390 eV, lengths × 0.9924) and RPBE (390 eV, lengths × 1.0104). Neighbours are an element's atoms up to 1.25 times as far as its nearest. A segregation energy is a form's energy less that of the guest's lowest form in the perfect crystal, so a negative one means that the boundary binds it. Whether the guest would dissolve or precipitate isn't tested.", "known_errors": "In our tests on 14 cases in metals, twice the area moved the lowest segregation energy by 0.04 eV on average (6% of the mean size, and at most 0.20 eV), and the change in the work of separation by 0.05 eV on average (5% of the mean size, and at most 0.39 eV). Harder searches on other potentials found a form over 0.05 eV lower, in the bulk or at the boundary, in none of 40 random cases, and on the faces in 1 of 40.", "lab_check": "This sort missed its lab check, of segregation energies in metals. Differences between guests' enthalpies in one metal were off by 0.43 eV, or 139% of their measured size. The median of three of our higher-energy boundaries stood for a polycrystal. Ours is the lowest site's energy at 0 K, while a measurement is made hot, and averages over many sites.", "clean_boundary": {"method": "r²SCAN", "crystal": "bcc", "sigma": 3, "disorientation_deg": 60.0, "energy_J_m2": 0.256, "excess_volume_A": 0.04, "work_of_separation_J_m2": 5.55, "roomiest_hole_radius_A": 1.9, "roomiest_hole_radius_in_the_bulk_A": 1.85, "repeat_in_coincidence_cells": 1, "found_by": "A search of 3,547 trials on interatomic potentials, ranked by the learned PET-MAD, varied the grains' slide, the boundary's number of atoms and its repeat, at the crystal's composition. r²SCAN relaxed the lowest candidates, and this is the lowest of those that ended soundly, or the simplest that ties with it."}, "in_the_perfect_crystal": [{"form": "interstitial", "r²SCAN": {"nearest_site_of_the_clean_cell_A": 1.65, "guest_to_neighbours_A": {"Ta": [2.05, 2.05, 2.22, 2.22, 2.22, 2.22]}, "guest_Voronoi_volume_A3": 10.1, "largest_move_of_the_host_A": 0.4, "guest_Bader_charge_e": -2.03}}], "at_the_boundary": [{"form": "interstitial, 0.7 Å from the plane", "such_places_per_nm2": 14.95, "r²SCAN": {"nearest_site_of_the_clean_cell_A": 1.75, "guest_to_neighbours_A": {"Ta": [2.07, 2.09, 2.15, 2.17, 2.26, 2.26]}, "guest_Voronoi_volume_A3": 10.2, "largest_move_of_the_host_A": 0.35, "guest_Bader_charge_e": -2.03, "segregation_energy_eV": -0.49}}, {"form": "interstitial, 1.3 Å from the plane", "such_places_per_nm2": 29.9, "r²SCAN": {"nearest_site_of_the_clean_cell_A": 1.66, "guest_to_neighbours_A": {"Ta": [2.06, 2.07, 2.2, 2.22, 2.24, 2.24]}, "guest_Voronoi_volume_A3": 10.2, "largest_move_of_the_host_A": 0.39, "guest_Bader_charge_e": -2.02, "segregation_energy_eV": -0.19}}, {"form": "interstitial, 2.7 Å from the plane", "such_places_per_nm2": 29.9, "r²SCAN": {"nearest_site_of_the_clean_cell_A": 1.57, "guest_to_neighbours_A": {"Ta": [2.05, 2.06, 2.21, 2.22, 2.23, 2.23]}, "guest_Voronoi_volume_A3": 10.2, "largest_move_of_the_host_A": 0.49, "guest_Bader_charge_e": -2.03, "segregation_energy_eV": 0.06}}, {"form": "interstitial, 4.1 Å from the plane", "such_places_per_nm2": 29.9, "r²SCAN": {"nearest_site_of_the_clean_cell_A": 1.61, "guest_to_neighbours_A": {"Ta": [2.04, 2.05, 2.21, 2.22, 2.23, 2.23]}, "guest_Voronoi_volume_A3": 10.1, "largest_move_of_the_host_A": 0.43, "guest_Bader_charge_e": -2.02, "segregation_energy_eV": 0.12}}, {"form": "interstitial, 3.4 Å from the plane", "such_places_per_nm2": 14.95, "r²SCAN": {"nearest_site_of_the_clean_cell_A": 1.63, "guest_to_neighbours_A": {"Ta": [2.04, 2.05, 2.2, 2.22, 2.24, 2.24]}, "guest_Voronoi_volume_A3": 10.1, "largest_move_of_the_host_A": 0.42, "guest_Bader_charge_e": -2.04, "segregation_energy_eV": 0.17}}, {"form": "interstitial, 2.0 Å from the plane", "such_places_per_nm2": 14.95, "r²SCAN": {"nearest_site_of_the_clean_cell_A": 1.6, "guest_to_neighbours_A": {"Ta": [2.03, 2.04, 2.22, 2.24, 2.24, 2.26]}, "guest_Voronoi_volume_A3": 10.2, "largest_move_of_the_host_A": 0.45, "guest_Bader_charge_e": -2.02, "segregation_energy_eV": 0.18}}], "lowest_form": {"segregation_energy_eV": {"r²SCAN": -0.49, "PBEsol": -0.52, "RPBE": -0.48}, "agreement": "The methods agree on the sign. In r²SCAN, PBEsol and RPBE the boundary binds the guest. They span 0.04 eV, or 8% of the largest."}, "cohesion": {"method": "The cell is parted at the weakest cut that was found for the clean boundary (others may be as weak) by 13 Å of vacuum, with a dipole correction, and relaxed. The change in the work of separation is the guest's energy on the faces less that in its lowest form at the boundary (Rice and Wang's measure), so a positive one strengthens it and a negative one embrittles it. This is ideal brittle parting, with no plasticity, and it matters only as far as the guest gathers there. r²SCAN relaxed 6 of the potential's forms on the faces.", "lab_check": "This sort passed its lab check, of the sign of a guest's effect on cohesion in metals. Most of those measurements are loose, and the size of the change is unchecked.", "doubts": ["Some of these results are doubtful; see the notes after them."], "with_the_guest_in_its_lowest_form_on_or_just_under_either_face": {"form": "added, 0.3 Å beneath the outermost plane of a face", "r²SCAN": {"guest_to_neighbours_A": {"Ta": [2.0, 2.08, 2.19, 2.2, 2.37]}, "largest_move_of_the_host_A": 0.71, "guest_Bader_charge_e": -1.84, "change_in_work_function_eV": -0.17, "segregation_energy_eV": -0.15}, "change_in_work_of_separation_eV_per_guest": {"r²SCAN": 0.34, "PBEsol": 0.38, "RPBE": 0.28}, "at_this_coverage": {"r²SCAN": {"J_m2": 0.07, "percent_of_the_clean_work": 1.2}}, "agreement": "The methods agree on the sign. In r²SCAN, PBEsol and RPBE it raises the work of separation of the boundary. They span 0.10 eV, or 26% of the largest."}, "with_the_guest_left_where_that_cut_finds_it": {"form": "added, 0.9 Å beneath the outermost plane of a face", "r²SCAN": {"guest_to_neighbours_A": {"Ta": [2.0, 2.14, 2.15, 2.27, 2.27, 2.31]}, "guest_Voronoi_volume_A3": 11.0, "largest_move_of_the_host_A": 0.58, "guest_Bader_charge_e": -1.99, "change_in_work_function_eV": -0.09, "segregation_energy_eV": -0.03}, "change_in_work_of_separation_eV_per_guest": {"r²SCAN": 0.47, "PBEsol": 0.49, "RPBE": 0.5}, "at_this_coverage": {"r²SCAN": {"J_m2": 0.09, "percent_of_the_clean_work": 1.7}}, "agreement": "The methods agree on the sign. In r²SCAN, PBEsol and RPBE it raises the work of this parting, which isn't the easiest. They span 0.03 eV, or 6% of the largest."}, "notes_on_the_results": {"doubts": ["In r²SCAN, on the faces, the cell without the guest is magnetic, which may be an artefact."]}}, "structure": {"about": "The lowest form at the boundary, relaxed in r²SCAN, in Å, from the guest outwards. The boundary is normal to z.", "cell": [[9.347, 0.0, 0.0], [4.674, 8.586, 0.0], [0.0, 0.0, 24.359]], "atoms": "C 0.00 0.00 0.00; Ta 0.00 -1.37 1.56; Ta 0.00 1.30 -1.64; Ta 0.00 1.66 1.37; Ta 0.00 -1.67 -1.39; Ta 2.25 0.19 -0.03; Ta -2.25 0.19 -0.03; Ta 2.33 -2.67 0.00; Ta -2.33 -2.67 0.01; Ta 2.36 -0.42 2.77; Ta -2.36 -0.42 2.77; Ta 2.33 -0.79 -2.76; Ta -2.34 -0.79 -2.76; Ta 2.34 3.08 -0.02; Ta -2.34 3.08 -0.02; Ta 0.00 0.55 4.06; Ta 0.00 0.15 -4.16; Ta 2.38 2.09 -2.77; Ta -2.39 2.09 -2.77; Ta 0.00 4.06 -1.42; Ta 2.34 2.44 2.74; Ta -2.35 2.44 2.74; Ta 0.00 -4.20 1.36; Ta 0.00 -2.36 4.15; Ta 2.32 -3.28 2.76; Ta -2.32 -3.28 2.76; Ta 0.00 -2.70 -4.10; Ta 4.67 1.10 -1.42; Ta -4.68 -1.24 1.34; Ta 4.67 1.57 1.32; Ta 0.00 3.03 -4.11; Ta -2.32 -3.64 -2.73; Ta 2.31 -3.64 -2.73; Ta -4.67 -1.73 -1.41; Ta 0.00 3.41 4.04; Ta 2.34 1.12 -5.46; Ta -2.35 1.12 -5.46; Ta 2.34 -1.35 5.44; Ta -2.35 -1.35 5.44; Ta 2.34 1.51 5.41; Ta -2.34 1.51 5.41; Ta 2.33 -1.75 -5.44; Ta -2.34 -1.75 -5.44; Ta 4.67 0.16 -4.09; Ta 4.67 0.53 4.07; Ta 4.67 3.97 -1.41; Ta -4.68 -4.06 1.35; Ta -4.68 -2.32 4.07; Ta -4.68 -2.69 -4.07; Ta -0.01 -0.39 6.78; Ta -0.01 -0.80 -6.81; Ta 4.67 3.03 -4.09; Ta 4.67 3.38 4.07; Ta -0.01 2.06 -6.80; Ta 2.34 3.98 -5.44; Ta -2.35 3.98 -5.44; Ta -0.01 2.47 6.76; Ta 2.34 -4.22 5.42; Ta -2.35 -4.22 5.42; Ta -0.01 -3.26 6.78; Ta -0.01 -3.67 -6.80; Ta -4.68 -0.40 6.77; Ta -4.68 -0.81 -6.79; Ta 2.33 0.57 8.12; Ta -2.35 0.57 8.12; Ta 2.33 0.15 -8.15; Ta -2.35 0.15 -8.15; Ta 4.67 2.05 -6.80; Ta 4.67 2.46 6.76; Ta 2.33 -2.29 8.12; Ta -2.35 -2.29 8.12; Ta -4.68 -3.26 6.77; Ta 2.33 -2.71 -8.14; Ta -2.35 -2.71 -8.14; Ta 2.33 3.01 -8.14; Ta -2.35 3.02 -8.14; Ta -4.68 -3.67 -6.78; Ta 2.33 3.43 8.11; Ta -2.34 3.43 8.11; Ta -0.01 1.09 -9.45; Ta -0.01 -1.32 9.47; Ta -0.01 1.54 9.46; Ta -0.01 -1.77 -9.45; Ta -0.01 3.95 -9.45; Ta -0.01 -4.19 9.47; Ta 4.66 1.09 -9.45; Ta -4.68 -1.32 9.47; Ta 4.66 1.54 9.46; Ta -4.68 -1.77 -9.45; Ta 2.33 -0.37 10.77; Ta -2.35 -0.37 10.77; Ta 2.33 -0.94 -10.84; Ta -2.35 -0.94 -10.84; Ta 4.66 3.95 -9.45; Ta 2.33 1.93 -10.84; Ta -2.35 1.93 -10.84; Ta 2.33 2.49 10.77; Ta -2.35 2.49 10.77; Ta -4.68 -4.19 9.47; Ta 2.33 -3.23 10.77; Ta -2.35 -3.23 10.77; Ta 2.33 -3.80 -10.84; Ta -2.35 -3.80 -10.84; Ta -0.01 0.50 12.17; Ta -0.01 -2.37 12.17; Ta -0.01 3.36 12.17; Ta 4.66 0.50 12.17; Ta -4.68 -2.37 12.17; Ta 4.66 3.36 12.17"}, "run_times": ["relaxations with the learned potential PET-MAD, which propose the guest's sites, 4 runs (108 to 128 atoms): 57 to 117 s each on 16 vCPUs (AMD EPYC, Intel Xeon).", "r²SCAN relaxation, 13 runs (108 to 129 atoms): 287 to 2,454 s each on 8 vCPUs (AMD EPYC, AMD EPYC 9755, Intel Xeon).", "r²SCAN single point, with a search for lower electronic states, in the DFT code, 9 runs (108 to 129 atoms): 749 to 1,675 s each on 16 vCPUs (AMD EPYC, AMD EPYC 9755, Intel Xeon, Intel Xeon 6975P-C).", "PBEsol stresses of the perfect crystal, for its lattice, in the DFT code (1 atoms): 38 s on 16 vCPUs (Intel Xeon).", "PBEsol single point, with a search for lower electronic states, in the DFT code, 7 runs (108 to 129 atoms): 17 to 46 s each on one H100.", "RPBE stresses of the perfect crystal, for its lattice, in the DFT code (1 atoms): 9 s on 16 vCPUs (Intel Xeon).", "RPBE single point, with a search for lower electronic states, in the DFT code, 7 runs (108 to 129 atoms): 18 to 74 s each on one H100.", "r²SCAN relaxation, in which at least one calculation stopped for want of memory, 11 runs: 344 to 752 s each on 8 vCPUs (AMD EPYC, AMD EPYC 9755, Intel Xeon 6975P-C).", "r²SCAN relaxation, 11 runs (107 to 109 atoms): 30 to 52 s each on one H100.", "r²SCAN single point, with a search for lower electronic states, in the DFT code, 4 runs (108 to 109 atoms): 164 to 186 s each on one H100."]}